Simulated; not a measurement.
{"material": "I-42d ZnSnSb₂(110) on Cmcm YBO₃(100)", "family": "junctions of semiconductors and insulators", "design": {"substrate": "YBO3", "film": "ZnSnSb2", "fit": 1}, "method": "One abrupt interface between two stoichiometric slabs in vacuum, at 0 K, with the film strained to the substrate. Indices are on the axes of each space group's standard setting. Each crystal was relaxed beforehand in r²SCAN+rVV10 in VASP. The learned potential PET-MAD ranked its faces and endings, and with D3 chose the arrangement, and but for magnetic metals and some other magnets set the film's thinning and inner displacements and each slab's far face, which DFT holds as they are. r²SCAN+rVV10 in our DFT code (PAW, 480 eV, dipole correction) relaxed up to 6 Å on each side of the interface, and the same atoms of each slab alone, for up to three pairs of endings. The values are those of the pair with the highest work of separation less the cost of its two cuts, which is the potential's less what the bare slabs gain in DFT. Band edges are those of the unstrained bulk crystals in HSE06, plus any spin–orbit shift from r²SCAN in VASP, lined up by the atoms' potentials in each slab's middle, and followed to the interface along any field there.", "check_against_measurements": {"summary": "The valence offsets were compared with published measurements on 103 pairs, whatever face was measured, and the conduction offsets on 40, many of them derived from measured gaps. They were 0.91 and 0.93 eV off (root mean square). Half of the valence offsets were within 0.38 eV, but 19 missed by over 1 eV, and the worst by 3.9 eV. Sorted afterwards, those with a face that is said to be made neutral by a partly filled plane, or with a warning of a field, did no better than predicting no change, and those with a gap of over 6 eV were about 1.2 eV off. The work and the dipole are unchecked. About a fifth of the library was added after this comparison: most of its magnets, ordered alloys and semimetals, every crystal of over 24 atoms, and those with Pr, Nd or a noble gas.", "properties": {"valence offset": {"bar": "missed, with a mean error in a change of 0.92 eV, against a bar of 0.35 and 1.76 for predicting no change", "least_change_taken_as_resolved": "0.95 eV"}, "conduction offset": {"bar": "missed, with a mean error in a change of 0.70 eV, against a bar of 0.35 and 1.42 for predicting no change", "least_change_taken_as_resolved": "0.95 eV"}}}, "known_limit": "Our DFT code often warns that a k-mesh, which is shifted off Γ, lacks the crystal's symmetry. For 107 bulk crystals with that warning, the HSE06 gaps were within 0.1 eV of VASP's. Its effect on the slabs is untested.", "warnings": ["Only those faces of YBO₃ that have small cells were tried, so it may have one of lower energy.", "Nothing tests how far the two crystals would react in time, or whether this interface could be grown. Other faces, endings or oxygen contents can give very different values."], "caution": "Some of these results are doubtful; see the notes after them.", "substrate": {"formula": "YBO3", "space_group": "Cmcm", "lattice_lengths_A": [11.308, 6.519, 8.816], "face": "(100)", "cells_in_the_ending": 1, "outer_planes_before_relaxing": "Y₂O₄, B₂O₂ at 0.7 Å, Y₂B₂O₆ at 2.0 Å", "on_the_relaxed_bare_face": "each element's outermost atom lies at a depth of 0.0 Å for O, 0.3 Å for Y and 0.6 Å for B", "hse06_gap_eV": 7.12, "r2scan_rvv10_gap_without_spin_orbit_coupling_eV": 5.88, "spin_orbit_coupling_included": true, "bare_ionisation_energy_eV": 7.08, "bare_electron_affinity_eV": -0.04}, "film": {"formula": "ZnSnSb2", "space_group": "I-42d", "lattice_lengths_A": [6.287, 6.287, 12.616], "face": "(110)", "cells_in_the_ending": 1, "outer_planes_before_relaxing": "ZnSnSb₂, ZnSnSb₂ at 2.3 Å", "on_the_relaxed_bare_face": "each element's outermost atom lies at a depth of 0.0 Å for Sb, 0.8 Å for Sn and 0.8 Å for Zn", "note": "The lattice lengths are the unstrained crystal's, and the bare levels the strained film's.", "hse06_gap_eV": 0.36, "r2scan_rvv10_gap_without_spin_orbit_coupling_eV": 0.23, "spin_orbit_coupling_included": true, "bare_ionisation_energy_eV": 4.64, "bare_electron_affinity_eV": 4.28}, "fit": "2 cells of ZnSnSb₂(110) on 2 of YBO₃(100), with [1-10] along [001], in 114.9 Å² and 320 atoms; the film is strained by +3.4% and −0.9% in the plane and −1.1% along its normal", "values": {"valence_offset_eV": 4.08, "conduction_offset_eV": -2.68, "work_of_separation_J_per_m2": 0.74, "shortest_distance_across_A": 2.03, "interface_dipole_eV": 1.64, "alignment": "straddling (type I), with the lower conduction edge in ZnSnSb₂ and the higher valence edge in ZnSnSb₂"}, "standard_errors": {}, "definitions": {"valence_offset_eV": "The film's valence edge less the substrate's.", "conduction_offset_eV": "The film's conduction edge less the substrate's.", "work_of_separation_J_per_m2": "The energy to part the interface into two relaxed slabs, with the film still strained.", "shortest_distance_across_A": "The shortest distance between an atom of the substrate and one of the film.", "interface_dipole_eV": "How far joining raises the film's levels against the substrate's, from where a common vacuum level puts them."}, "search": ["the learned potential PET-MAD, with D3's dispersion, relaxed 32 placings, and has a work of separation of 0.80 J/m² for this one", "YBO₃ ends, before relaxing and in one cell of its face, in Y₂O₄, B₂O₂ at 0.7 Å, Y₂B₂O₆ at 2.0 Å", "ZnSnSb₂ ends, before relaxing and in one cell of its face, in ZnSnSb₂, ZnSnSb₂ at 2.3 Å"], "other_endings": [], "bonding": "shortest distance across 2.03 Å (Zn–O, the film's atom first); contacts within 1.17 times their covalent radii and 0.7 Å of both atoms' shortest: Zn–O 1.7 per nm² at 2.03–2.10 Å, Sn–O 1.7 per nm² at 2.20–2.21 Å, Sb–Y 3.5 per nm² at 3.08–3.15 Å", "structure": {"cell_A": [[0.0, 8.816, 0.0], [-13.038, 0.0, 0.0], [0.0, 0.0, 57.6]], "symbols": "O O O O Y Y B B O O Y Y B B O O O O O O O O B B Y Y O O O O O O O O Y Y B B O O Y Y B B O O O O O O O O B B Y Y O O O O O O O O Y Y B B O O Y Y B B O O O O O O O O B B Y Y O O O O O O O O Y Y B B O O Y Y B B O O O O O O O O B B Y Y O O O O O O O O Y Y B B O O Y Y B B O O O O O O O O B B Y Y O O O O O O O O Y Y B B O O Y Y B B O O O O O O O O B B Y Y O O O O O O O O Y Y B B O O Y Y B B O O O O O O O O B B Y Y O O O O O O O O Y Y B B O O Y Y B B O O O O O O O O B B Y Y O O O O Sb Zn Sn Sb Sb Zn Sn Sb Sb Zn Sn Sb Sb Zn Sn Sb Sb Zn Sn Sb Sb Zn Sn Sb Sb Zn Sn Sb Sb Zn Sn Sb Sb Zn Sn Sb Sb Zn Sn Sb Sb Zn Sn Sb Sb Zn Sn Sb Sb Zn Sn Sb Sb Zn Sn Sb Sb Zn Sn Sb Sb Zn Sn Sb Sb Zn Sn Sb Sb Zn Sn Sb Sb Zn Sn Sb Sb Zn Sn Sb", "substrate_atoms": 240, "positions_from_the_learned_potential_A": [[-2.04, 5.33, 7.25], [-2.04, 7.89, 7.25], [-4.48, 3.49, 7.25], [-4.48, 0.92, 7.25], [-6.52, 0.0, 7.58], [-6.52, 4.41, 7.58], [-4.73, 2.2, 7.81], [-1.79, 6.61, 7.81], [-6.3, 2.2, 7.99], [-0.22, 6.61, 7.99], [-3.26, 0.0, 9.04], [-3.26, 4.41, 9.04], [-5.99, 6.61, 9.28], [-0.53, 2.2, 9.28], [-2.46, 6.61, 9.19], [-4.06, 2.2, 9.19], [-5.3, 7.89, 9.28], [-1.22, 0.93, 9.28], [-1.22, 3.49, 9.28], [-5.3, 5.34, 9.28], [-0.36, 6.61, 10.46], [-6.16, 2.2, 10.46], [-1.88, 6.61, 10.59], [-4.64, 2.2, 10.59], [-6.52, 8.82, 11.21], [-6.52, 4.41, 11.21], [-4.29, 3.45, 11.21], [-4.29, 0.96, 11.21], [-2.22, 5.37, 11.21], [-2.22, 7.85, 11.21], [-5.49, 5.36, 12.91], [-5.49, 7.86, 12.91], [-1.03, 3.45, 12.91], [-1.03, 0.95, 12.91], [-3.26, 0.0, 12.96], [-3.26, 4.41, 12.96], [-1.39, 2.2, 13.52], [-5.13, 6.61, 13.52], [-2.89, 2.2, 13.66], [-3.63, 6.61, 13.66], [-6.52, 0.0, 14.89], [-6.52, 4.41, 14.89], [-2.76, 6.61, 14.89], [-3.76, 2.2, 14.89], [-5.75, 6.61, 14.89], [-0.77, 2.2, 14.89], [-2.05, 7.88, 14.89], [-4.47, 0.94, 14.89], [-4.47, 3.47, 14.89], [-2.05, 5.34, 14.89], [-3.63, 6.61, 16.12], [-2.89, 2.2, 16.12], [-5.13, 6.61, 16.26], [-1.39, 2.2, 16.26], [-3.26, 0.0, 16.82], [-3.26, 4.41, 16.82], [-1.03, 3.45, 16.87], [-1.03, 0.95, 16.87], [-5.49, 5.36, 16.87], [-5.49, 7.86, 16.87], [-2.23, 5.36, 18.56], [-2.23, 7.86, 18.56], [-4.29, 3.45, 18.56], [-4.29, 0.95, 18.56], [-6.52, 0.0, 18.62], [-6.52, 4.41, 18.62], [-4.65, 2.2, 19.18], [-1.87, 6.61, 19.18], [-6.15, 2.2, 19.31], [-0.37, 6.61, 19.31], [-3.26, 0.0, 20.54], [-3.26, 4.41, 20.54], [-6.02, 6.61, 20.54], [-0.5, 2.2, 20.54], [-2.49, 6.61, 20.54], [-4.03, 2.2, 20.54], [-5.31, 7.88, 20.54], [-1.21, 0.94, 20.54], [-1.21, 3.47, 20.54], [-5.31, 5.34, 20.54], [-0.37, 6.61, 21.78], [-6.15, 2.2, 21.78], [-1.87, 6.61, 21.91], [-4.65, 2.2, 21.91], [-6.52, 0.0, 22.47], [-6.52, 4.41, 22.47], [-4.29, 3.45, 22.53], [-4.29, 0.95, 22.53], [-2.23, 5.36, 22.53], [-2.23, 7.86, 22.53], [-5.43, 5.37, 24.17], [-5.5, 7.87, 24.26], [-1.0, 3.46, 24.32], [-1.06, 0.97, 24.25], [-3.27, 0.03, 24.24], [-3.27, 4.44, 24.24], [-1.39, 2.21, 24.9], [-5.13, 6.6, 24.83], [-2.9, 2.25, 25.01], [-3.62, 6.66, 25.0], [-6.54, 8.81, 26.19], [-6.59, 4.37, 26.32], [-2.78, 6.63, 26.22], [-3.76, 2.22, 26.21], [-5.77, 6.52, 26.18], [-0.79, 2.13, 26.32], [-2.1, 7.92, 26.3], [-4.49, 0.98, 26.18], [-4.45, 3.52, 26.29], [-2.07, 5.37, 26.21], [-3.64, 6.56, 27.47], [-2.94, 2.14, 27.47], [-5.18, 6.68, 27.54], [-1.43, 2.26, 27.69], [-3.38, 0.01, 28.01], [-3.25, 4.38, 28.01], [-1.19, 3.56, 28.18], [-1.09, 1.07, 28.49], [-5.61, 5.52, 28.29], [-5.47, 7.99, 27.98], [-8.56, 5.33, 7.25], [-8.56, 7.89, 7.25], [-11.0, 3.49, 7.25], [-11.0, 0.92, 7.25], [-0.0, 0.0, 7.58], [-13.04, 4.41, 7.58], [-11.25, 2.2, 7.81], [-8.31, 6.61, 7.81], [-12.82, 2.2, 7.99], [-6.74, 6.61, 7.99], [-9.78, 0.0, 9.04], [-9.78, 4.41, 9.04], [-12.51, 6.61, 9.28], [-7.05, 2.2, 9.28], [-8.98, 6.61, 9.19], [-10.58, 2.2, 9.19], [-11.82, 7.89, 9.28], [-7.74, 0.93, 9.28], [-7.74, 3.49, 9.28], [-11.82, 5.34, 9.28], [-6.88, 6.61, 10.46], [-12.68, 2.2, 10.46], [-8.4, 6.61, 10.59], [-11.16, 2.2, 10.59], [-0.0, 8.82, 11.21], [-13.04, 4.41, 11.21], [-10.81, 3.45, 11.21], [-10.81, 0.96, 11.21], [-8.74, 5.37, 11.21], [-8.74, 7.85, 11.21], [-12.01, 5.36, 12.91], [-12.01, 7.86, 12.91], [-7.55, 3.45, 12.91], [-7.55, 0.95, 12.91], [-9.78, 0.0, 12.96], [-9.78, 4.41, 12.96], [-7.91, 2.2, 13.52], [-11.65, 6.61, 13.52], [-9.41, 2.2, 13.66], [-10.15, 6.61, 13.66], [-13.04, 0.0, 14.89], [-13.04, 4.41, 14.89], [-9.28, 6.61, 14.89], [-10.28, 2.2, 14.89], [-12.27, 6.61, 14.89], [-7.29, 2.2, 14.89], [-8.57, 7.88, 14.89], [-10.99, 0.94, 14.89], [-10.99, 3.47, 14.89], [-8.57, 5.34, 14.89], [-10.15, 6.61, 16.12], [-9.41, 2.2, 16.12], [-11.65, 6.61, 16.26], [-7.91, 2.2, 16.26], [-9.78, 0.0, 16.82], [-9.78, 4.41, 16.82], [-7.55, 3.45, 16.87], [-7.55, 0.95, 16.87], [-12.01, 5.36, 16.87], [-12.01, 7.86, 16.87], [-8.75, 5.36, 18.56], [-8.75, 7.86, 18.56], [-10.81, 3.45, 18.56], [-10.81, 0.95, 18.56], [-13.04, 0.0, 18.62], [-13.04, 4.41, 18.62], [-11.17, 2.2, 19.18], [-8.39, 6.61, 19.18], [-12.67, 2.2, 19.31], [-6.89, 6.61, 19.31], [-9.78, 0.0, 20.54], [-9.78, 4.41, 20.54], [-12.54, 6.61, 20.54], [-7.02, 2.2, 20.54], [-9.01, 6.61, 20.54], [-10.54, 2.2, 20.54], [-11.83, 7.88, 20.54], [-7.73, 0.94, 20.54], [-7.73, 3.47, 20.54], [-11.83, 5.34, 20.54], [-6.89, 6.61, 21.78], [-12.67, 2.2, 21.78], [-8.39, 6.61, 21.91], [-11.17, 2.2, 21.91], [-13.04, 0.0, 22.47], [-13.04, 4.41, 22.47], [-10.81, 3.45, 22.53], [-10.81, 0.95, 22.53], [-8.75, 5.36, 22.53], [-8.75, 7.86, 22.53], [-11.95, 5.37, 24.16], [-12.02, 7.87, 24.23], [-7.51, 3.46, 24.31], [-7.56, 0.97, 24.24], [-9.78, 0.03, 24.23], [-9.79, 4.44, 24.24], [-7.91, 2.21, 24.89], [-11.65, 6.6, 24.81], [-9.41, 2.24, 24.98], [-10.14, 6.65, 24.97], [-0.0, 8.79, 26.17], [-0.05, 4.39, 26.32], [-9.3, 6.63, 26.19], [-10.29, 2.22, 26.17], [-12.29, 6.54, 26.15], [-7.32, 2.13, 26.3], [-8.61, 7.92, 26.26], [-11.0, 0.96, 26.15], [-10.98, 3.51, 26.22], [-8.59, 5.37, 26.19], [-10.15, 6.59, 27.43], [-9.48, 2.16, 27.43], [-11.69, 6.66, 27.52], [-7.98, 2.25, 27.69], [-9.86, 0.02, 27.99], [-9.83, 4.38, 27.98], [-7.73, 3.56, 28.17], [-7.66, 1.05, 28.44], [-12.08, 5.46, 28.21], [-11.99, 7.97, 27.97], [-1.24, 0.97, 50.33], [-9.07, 3.19, 49.57], [-9.09, 7.73, 49.58], [-7.69, 1.14, 50.35], [-11.18, 3.41, 48.04], [-12.88, 5.47, 48.05], [-12.77, 1.07, 47.94], [-11.2, 7.52, 47.78], [-7.89, 0.95, 45.86], [-9.52, 7.68, 45.73], [-3.0, 7.68, 45.73], [-1.37, 1.19, 45.61], [-11.16, 7.8, 43.66], [-12.78, 1.07, 43.54], [-12.78, 5.48, 43.53], [-11.15, 3.15, 43.42], [-1.38, 0.95, 41.46], [-9.52, 3.27, 41.34], [-9.52, 7.68, 41.34], [-7.89, 1.19, 41.22], [-11.16, 3.39, 39.26], [-12.78, 5.48, 39.14], [-12.78, 1.07, 39.14], [-11.15, 7.56, 39.02], [-7.9, 0.95, 37.06], [-9.52, 7.68, 36.94], [-3.0, 7.68, 36.94], [-1.37, 1.19, 36.82], [-11.24, 7.8, 35.0], [-12.77, 1.11, 34.73], [-12.86, 5.49, 34.65], [-11.18, 3.21, 34.66], [-1.42, 0.98, 32.7], [-2.95, 7.66, 32.73], [-9.5, 7.71, 32.81], [-7.96, 1.21, 32.47], [-11.09, 3.15, 30.51], [-12.34, 5.39, 30.24], [-12.94, 1.09, 30.29], [-11.12, 7.7, 30.58], [-7.76, 5.38, 50.33], [-2.55, 7.59, 49.57], [-2.57, 3.32, 49.58], [-1.17, 5.54, 50.35], [-4.66, 7.82, 48.04], [-6.37, 1.06, 48.05], [-6.25, 5.47, 47.94], [-4.68, 3.12, 47.78], [-1.37, 5.36, 45.86], [-3.0, 3.27, 45.73], [-9.52, 3.27, 45.73], [-7.89, 5.6, 45.61], [-4.64, 3.39, 43.66], [-6.26, 5.48, 43.54], [-6.26, 1.07, 43.53], [-4.63, 7.56, 43.42], [-7.9, 5.36, 41.46], [-3.0, 7.68, 41.34], [-3.0, 3.27, 41.34], [-1.37, 5.6, 41.22], [-4.64, 7.8, 39.26], [-6.26, 1.07, 39.14], [-6.26, 5.48, 39.14], [-4.63, 3.15, 39.02], [-1.38, 5.36, 37.06], [-3.0, 3.27, 36.94], [-9.52, 3.27, 36.94], [-7.89, 5.6, 36.82], [-4.66, 3.42, 34.92], [-6.36, 5.44, 34.64], [-6.24, 1.07, 34.72], [-4.67, 7.51, 34.69], [-7.92, 5.38, 32.48], [-9.57, 3.28, 32.6], [-3.02, 3.29, 32.61], [-1.36, 5.59, 32.21], [-4.59, 8.14, 30.79], [-6.64, 0.99, 30.15], [-5.8, 5.66, 30.42], [-4.77, 3.05, 30.44]], "relaxed_positions_A": [[-2.04, 5.33, 7.25], [-2.04, 7.89, 7.25], [-4.48, 3.49, 7.25], [-4.48, 0.92, 7.25], [-6.52, 0.0, 7.58], [-6.52, 4.41, 7.58], [-4.73, 2.2, 7.81], [-1.79, 6.61, 7.81], [-6.3, 2.2, 7.99], [-0.22, 6.61, 7.99], [-3.26, 0.0, 9.04], [-3.26, 4.41, 9.04], [-5.99, 6.61, 9.28], [-0.53, 2.2, 9.28], [-2.46, 6.61, 9.19], [-4.06, 2.2, 9.19], [-5.3, 7.89, 9.28], [-1.22, 0.93, 9.28], [-1.22, 3.49, 9.28], [-5.3, 5.34, 9.28], [-0.36, 6.61, 10.46], [-6.16, 2.2, 10.46], [-1.88, 6.61, 10.59], [-4.64, 2.2, 10.59], [-6.52, 8.82, 11.21], [-6.52, 4.41, 11.21], [-4.29, 3.45, 11.21], [-4.29, 0.96, 11.21], [-2.22, 5.37, 11.21], [-2.22, 7.85, 11.21], [-5.49, 5.36, 12.91], [-5.49, 7.86, 12.91], [-1.03, 3.45, 12.91], [-1.03, 0.95, 12.91], [-3.26, 0.0, 12.96], [-3.26, 4.41, 12.96], [-1.39, 2.2, 13.52], [-5.13, 6.61, 13.52], [-2.89, 2.2, 13.66], [-3.63, 6.61, 13.66], [-6.52, 0.0, 14.89], [-6.52, 4.41, 14.89], [-2.76, 6.61, 14.89], [-3.76, 2.2, 14.89], [-5.75, 6.61, 14.89], [-0.77, 2.2, 14.89], [-2.05, 7.88, 14.89], [-4.47, 0.94, 14.89], [-4.47, 3.47, 14.89], [-2.05, 5.34, 14.89], [-3.63, 6.61, 16.12], [-2.89, 2.2, 16.12], [-5.13, 6.61, 16.26], [-1.39, 2.2, 16.26], [-3.26, 0.0, 16.82], [-3.26, 4.41, 16.82], [-1.03, 3.45, 16.87], [-1.03, 0.95, 16.87], [-5.49, 5.36, 16.87], [-5.49, 7.86, 16.87], [-2.23, 5.36, 18.56], [-2.23, 7.86, 18.56], [-4.29, 3.45, 18.56], [-4.29, 0.95, 18.56], [-6.52, 0.0, 18.62], [-6.52, 4.41, 18.62], [-4.65, 2.2, 19.18], [-1.87, 6.61, 19.18], [-6.15, 2.2, 19.31], [-0.37, 6.61, 19.31], [-3.26, 0.0, 20.54], [-3.26, 4.41, 20.54], [-6.02, 6.61, 20.54], [-0.5, 2.2, 20.54], [-2.49, 6.61, 20.54], [-4.03, 2.2, 20.54], [-5.31, 7.88, 20.54], [-1.21, 0.94, 20.54], [-1.21, 3.47, 20.54], [-5.31, 5.34, 20.54], [-0.37, 6.61, 21.78], [-6.15, 2.2, 21.78], [-1.87, 6.61, 21.91], [-4.65, 2.2, 21.91], [-6.52, 0.0, 22.47], [-6.52, 4.41, 22.47], [-4.29, 3.45, 22.53], [-4.29, 0.95, 22.53], [-2.23, 5.36, 22.53], [-2.23, 7.86, 22.53], [-5.42, 5.38, 24.13], [-5.5, 7.87, 24.23], [-0.99, 3.46, 24.29], [-1.06, 0.97, 24.23], [-3.27, 0.03, 24.26], [-3.26, 4.44, 24.26], [-1.38, 2.22, 24.88], [-5.13, 6.6, 24.81], [-2.89, 2.25, 24.99], [-3.62, 6.66, 24.98], [-6.54, 8.81, 26.21], [-6.59, 4.38, 26.35], [-2.78, 6.63, 26.2], [-3.77, 2.23, 26.19], [-5.76, 6.51, 26.15], [-0.79, 2.14, 26.29], [-2.1, 7.92, 26.27], [-4.5, 0.99, 26.15], [-4.45, 3.52, 26.27], [-2.05, 5.38, 26.18], [-3.64, 6.56, 27.44], [-2.94, 2.15, 27.44], [-5.17, 6.67, 27.52], [-1.44, 2.25, 27.67], [-3.37, 0.0, 28.01], [-3.26, 4.37, 28.03], [-1.2, 3.55, 28.17], [-1.09, 1.04, 28.44], [-5.61, 5.5, 28.26], [-5.46, 7.98, 27.95], [-8.56, 5.33, 7.25], [-8.56, 7.89, 7.25], [-11.0, 3.49, 7.25], [-11.0, 0.92, 7.25], [-0.0, 0.0, 7.58], [-13.04, 4.41, 7.58], [-11.25, 2.2, 7.81], [-8.31, 6.61, 7.81], [-12.82, 2.2, 7.99], [-6.74, 6.61, 7.99], [-9.78, 0.0, 9.04], [-9.78, 4.41, 9.04], [-12.51, 6.61, 9.28], [-7.05, 2.2, 9.28], [-8.98, 6.61, 9.19], [-10.58, 2.2, 9.19], [-11.82, 7.89, 9.28], [-7.74, 0.93, 9.28], [-7.74, 3.49, 9.28], [-11.82, 5.34, 9.28], [-6.88, 6.61, 10.46], [-12.68, 2.2, 10.46], [-8.4, 6.61, 10.59], [-11.16, 2.2, 10.59], [-0.0, 8.82, 11.21], [-13.04, 4.41, 11.21], [-10.81, 3.45, 11.21], [-10.81, 0.96, 11.21], [-8.74, 5.37, 11.21], [-8.74, 7.85, 11.21], [-12.01, 5.36, 12.91], [-12.01, 7.86, 12.91], [-7.55, 3.45, 12.91], [-7.55, 0.95, 12.91], [-9.78, 0.0, 12.96], [-9.78, 4.41, 12.96], [-7.91, 2.2, 13.52], [-11.65, 6.61, 13.52], [-9.41, 2.2, 13.66], [-10.15, 6.61, 13.66], [-13.04, 0.0, 14.89], [-13.04, 4.41, 14.89], [-9.28, 6.61, 14.89], [-10.28, 2.2, 14.89], [-12.27, 6.61, 14.89], [-7.29, 2.2, 14.89], [-8.57, 7.88, 14.89], [-10.99, 0.94, 14.89], [-10.99, 3.47, 14.89], [-8.57, 5.34, 14.89], [-10.15, 6.61, 16.12], [-9.41, 2.2, 16.12], [-11.65, 6.61, 16.26], [-7.91, 2.2, 16.26], [-9.78, 0.0, 16.82], [-9.78, 4.41, 16.82], [-7.55, 3.45, 16.87], [-7.55, 0.95, 16.87], [-12.01, 5.36, 16.87], [-12.01, 7.86, 16.87], [-8.75, 5.36, 18.56], [-8.75, 7.86, 18.56], [-10.81, 3.45, 18.56], [-10.81, 0.95, 18.56], [-13.04, 0.0, 18.62], [-13.04, 4.41, 18.62], [-11.17, 2.2, 19.18], [-8.39, 6.61, 19.18], [-12.67, 2.2, 19.31], [-6.89, 6.61, 19.31], [-9.78, 0.0, 20.54], [-9.78, 4.41, 20.54], [-12.54, 6.61, 20.54], [-7.02, 2.2, 20.54], [-9.01, 6.61, 20.54], [-10.54, 2.2, 20.54], [-11.83, 7.88, 20.54], [-7.73, 0.94, 20.54], [-7.73, 3.47, 20.54], [-11.83, 5.34, 20.54], [-6.89, 6.61, 21.78], [-12.67, 2.2, 21.78], [-8.39, 6.61, 21.91], [-11.17, 2.2, 21.91], [-13.04, 0.0, 22.47], [-13.04, 4.41, 22.47], [-10.81, 3.45, 22.53], [-10.81, 0.95, 22.53], [-8.75, 5.36, 22.53], [-8.75, 7.86, 22.53], [-11.94, 5.38, 24.12], [-12.02, 7.88, 24.21], [-7.51, 3.47, 24.29], [-7.57, 0.98, 24.21], [-9.78, 0.03, 24.26], [-9.78, 4.44, 24.26], [-7.9, 2.22, 24.87], [-11.65, 6.61, 24.79], [-9.41, 2.25, 24.97], [-10.14, 6.66, 24.96], [-0.0, 8.8, 26.2], [-0.05, 4.39, 26.35], [-9.3, 6.63, 26.19], [-10.29, 2.22, 26.17], [-12.29, 6.54, 26.13], [-7.32, 2.14, 26.27], [-8.61, 7.92, 26.25], [-11.01, 0.98, 26.13], [-10.98, 3.51, 26.22], [-8.58, 5.38, 26.16], [-10.15, 6.58, 27.41], [-9.47, 2.16, 27.41], [-11.69, 6.65, 27.51], [-7.97, 2.24, 27.67], [-9.86, 0.02, 28.01], [-9.83, 4.38, 28.01], [-7.72, 3.55, 28.16], [-7.64, 1.03, 28.39], [-12.08, 5.45, 28.19], [-11.99, 7.97, 27.96], [-1.24, 0.97, 50.36], [-9.08, 3.18, 49.59], [-9.09, 7.72, 49.6], [-7.69, 1.13, 50.38], [-11.19, 3.41, 48.07], [-12.89, 5.46, 48.08], [-12.77, 1.06, 47.96], [-11.21, 7.52, 47.8], [-7.89, 0.95, 45.89], [-9.53, 7.68, 45.76], [-3.01, 7.68, 45.76], [-1.38, 1.18, 45.64], [-11.16, 7.8, 43.68], [-12.78, 1.06, 43.56], [-12.79, 5.47, 43.56], [-11.16, 3.15, 43.44], [-1.38, 0.94, 41.48], [-9.53, 3.27, 41.36], [-9.53, 7.68, 41.36], [-7.9, 1.18, 41.24], [-11.16, 3.39, 39.28], [-12.78, 5.47, 39.16], [-12.79, 1.07, 39.16], [-11.16, 7.56, 39.04], [-7.9, 0.94, 37.08], [-9.53, 7.68, 36.96], [-3.01, 7.68, 36.96], [-1.38, 1.18, 36.84], [-11.26, 7.78, 35.03], [-12.76, 1.1, 34.75], [-12.87, 5.47, 34.68], [-11.18, 3.19, 34.68], [-1.44, 0.92, 32.72], [-2.97, 7.61, 32.79], [-9.49, 7.73, 32.87], [-7.91, 1.21, 32.46], [-11.1, 3.07, 30.48], [-12.34, 5.34, 30.27], [-12.96, 1.01, 30.32], [-11.08, 7.64, 30.61], [-7.76, 5.37, 50.36], [-2.56, 7.59, 49.59], [-2.57, 3.32, 49.6], [-1.17, 5.54, 50.38], [-4.67, 7.82, 48.07], [-6.37, 1.06, 48.08], [-6.25, 5.47, 47.96], [-4.69, 3.11, 47.8], [-1.37, 5.35, 45.89], [-3.01, 3.27, 45.76], [-9.53, 3.27, 45.76], [-7.9, 5.59, 45.64], [-4.64, 3.39, 43.68], [-6.26, 5.47, 43.56], [-6.27, 1.07, 43.56], [-4.64, 7.56, 43.44], [-7.9, 5.35, 41.48], [-3.01, 7.68, 41.36], [-3.01, 3.27, 41.36], [-1.38, 5.59, 41.24], [-4.64, 7.8, 39.28], [-6.26, 1.06, 39.16], [-6.27, 5.47, 39.16], [-4.64, 3.15, 39.04], [-1.38, 5.35, 37.08], [-3.01, 3.27, 36.96], [-9.53, 3.27, 36.96], [-7.9, 5.59, 36.84], [-4.66, 3.42, 34.92], [-6.38, 5.41, 34.65], [-6.21, 1.05, 34.75], [-4.68, 7.47, 34.73], [-7.97, 5.34, 32.45], [-9.59, 3.21, 32.62], [-3.01, 3.27, 32.63], [-1.35, 5.58, 32.21], [-4.54, 8.1, 30.78], [-6.61, 0.95, 30.14], [-5.81, 5.63, 30.45], [-4.77, 3.0, 30.43]], "largest_force_eV_per_A": 0.079}, "notes_on_the_results": {"warnings": ["r²SCAN all but closes ZnSnSb₂'s gap, so its edges are less sure."]}, "run_times": ["structure search with the learned potential PET-MAD and D3 (320 atoms): 1,416 s on 16 vCPUs (AMD EPYC).", "r²SCAN+rVV10 potentials and edges of a bulk crystal in our DFT code, 2 runs (8 to 30 atoms): 10 s each on 16 vCPUs (AMD EPYC, Intel Xeon).", "HSE06 band edges of a bulk crystal in our DFT code (30 atoms): 8 s on 60 vCPUs (AMD EPYC).", "HSE06 band edges of a bulk crystal in our DFT code (8 atoms): 34 s on 16 vCPUs (Intel Xeon).", "r²SCAN+rVV10 relaxation of a slab in our DFT code, 3 runs (80 to 320 atoms): 132 to 1,335 s each on 16 vCPUs (AMD EPYC, Intel Xeon).", "r²SCAN+rVV10 single point of a slab in our DFT code (320 atoms): 516 s on 60 vCPUs (Intel Xeon).", "r²SCAN+rVV10 single point of a slab in our DFT code, 2 runs (80 to 240 atoms): 152 to 160 s each on 16 vCPUs (AMD EPYC, Intel Xeon)."]}